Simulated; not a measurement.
{"series": "added S (3/2 for each (1×1) cell), on bare (100) faces of the class: metallic nitride", "what_changes": "the material, and with it the slab's cell and thickness", "about": "These values are gathered from the members' own records, and the series may have further members that aren't given here. A pair of members is compared in the methods that have both. The methods disagree on it if two put it in opposite orders, each by more than any stated margin, and it's otherwise too close to tell if one is within that margin. Signs are counted likewise. A percentage is null where the mean size is within the margin. Agreement between methods doesn't show that they're right.", "quantities": [{"quantity": "the mean energy of 1/2 S₂(g) → S(surface), in eV", "methods_and_checks": ["r²SCAN+rVV10, on the lowest structures that a search on learned potentials and DFT's relaxations found. A mean or a change counts from the starting surface. RPBE and rev-vdW-DF2 are single points on the r²SCAN+rVV10 structures and lattice, and of those only rev-vdW-DF2 has dispersion. The cell keeps the untreated lattice, so a modified layer can be strained. Energies have no zero-point, thermal or spin–orbit terms, and none is a barrier. These values haven't been checked against measurements."], "members": [{"member": "bare HfN(100), at 14.7 per nm²", "note": "Back bonds broken in the cell: 39. Added atoms that lie beneath a neighbour: 4. Atoms other than H, N, O, S and halogens that lie over 1.2 Å from the starting places that they best match: 8 Hf (up to 6.1 Å; 5 lifted by over 1.5 Å, and at most 5.7). With so many moved, another matching of the atoms could give far fewer broken and new bonds. New bonds among the surface's own atoms: 8 Hf–N. Its own record lists a doubt.", "r²SCAN+rVV10": -2.14, "RPBE": -1.58, "rev-vdW-DF2": -1.82}, {"member": "bare NbN(100), at 15.5 per nm²", "note": "Back bonds broken in the cell: 24. Added atoms that lie beneath a neighbour: 8. Atoms other than H, N, O, S and halogens that lie over 1.2 Å from the starting places that they best match: 4 Nb (up to 4.8 Å; 4 lifted by over 1.5 Å, and at most 3.7). Its own record lists a doubt.", "r²SCAN+rVV10": -1.63, "RPBE": -1.21, "rev-vdW-DF2": -1.47}, {"member": "bare TiN(100), at 16.8 per nm²", "note": "Back bonds broken in the cell: 24. Added atoms that lie beneath a neighbour: 4. Atoms other than H, N, O, S and halogens that lie over 1.2 Å from the starting places that they best match: 8 Ti (up to 3.2 Å; 4 lifted by over 1.5 Å, and at most 2.8). With so many moved, another matching of the atoms could give far fewer broken and new bonds. Its own record lists a doubt.", "r²SCAN+rVV10": -0.94, "RPBE": -0.39, "rev-vdW-DF2": -0.79}, {"member": "bare ZrN(100), at 14.3 per nm²", "note": "Back bonds broken in the cell: 24. Added atoms that lie beneath a neighbour: 4. Atoms other than H, N, O, S and halogens that lie over 1.2 Å from the starting places that they best match: 8 Zr (up to 3.2 Å; 4 lifted by over 1.5 Å, and at most 2.9). With so many moved, another matching of the atoms could give far fewer broken and new bonds. Its own record lists a doubt.", "r²SCAN+rVV10": -1.84, "RPBE": -1.24, "rev-vdW-DF2": -1.58}], "agreement": {"margin": 0.03, "all methods": {"on_each_member's_sign": {"agree": 4, "disagree": 0}, "on_each_pair's_order": {"agree": 5, "disagree": 0, "too_close_to_tell": 1}}, "RPBE against r²SCAN+rVV10": {"on_each_member's_sign": {"agree": 4, "disagree": 0}, "on_each_pair's_order": {"agree": 5, "disagree": 0, "too_close_to_tell": 1}, "mean_difference": 0.532, "mean_absolute_difference_as_percent_of_the_mean_size": 32.5, "mean_absolute_difference_in_changes_between_members_as_percent_of_their_mean_size": 14.4}, "rev-vdW-DF2 against r²SCAN+rVV10": {"on_each_member's_sign": {"agree": 4, "disagree": 0}, "on_each_pair's_order": {"agree": 6, "disagree": 0}, "mean_difference": 0.222, "mean_absolute_difference_as_percent_of_the_mean_size": 13.6, "mean_absolute_difference_in_changes_between_members_as_percent_of_their_mean_size": 16.0}}}, {"quantity": "the change of the work function, in eV", "methods_and_checks": ["r²SCAN+rVV10, on the lowest structures that a search on learned potentials and DFT's relaxations found. A mean or a change counts from the starting surface. RPBE and rev-vdW-DF2 are single points on the r²SCAN+rVV10 structures and lattice, and of those only rev-vdW-DF2 has dispersion. The cell keeps the untreated lattice, so a modified layer can be strained. Energies have no zero-point, thermal or spin–orbit terms, and none is a barrier. These values haven't been checked against measurements. A rebuilt layer's shift of levels depends on the structure that its search ended in, which all the methods share. In 76 such layers a second search moved it by a mean 22% (0.24 eV) in r²SCAN+rVV10, and by up to 2 eV, with a change of sign. It moved 78 plain overlayers' shifts by a mean 4%, and seven of those by 0.05 to 0.5 eV."], "members": [{"member": "bare HfN(100), at 14.7 per nm²", "note": "Its own record lists a doubt.", "r²SCAN+rVV10": 4.3, "RPBE": 4.18, "rev-vdW-DF2": 3.78}, {"member": "bare NbN(100), at 15.5 per nm²", "note": "Its own record lists a doubt.", "r²SCAN+rVV10": 3.18, "RPBE": 3.1, "rev-vdW-DF2": 2.76}, {"member": "bare TiN(100), at 16.8 per nm²", "note": "Its own record lists a doubt.", "r²SCAN+rVV10": 2.11, "RPBE": 2.09, "rev-vdW-DF2": 1.81}, {"member": "bare ZrN(100), at 14.3 per nm²", "note": "Its own record lists a doubt.", "r²SCAN+rVV10": 2.49, "RPBE": 2.5, "rev-vdW-DF2": 2.17}], "agreement": {"margin": 0.03, "all methods": {"on_each_member's_sign": {"agree": 4, "disagree": 0}, "on_each_pair's_order": {"agree": 6, "disagree": 0}}, "RPBE against r²SCAN+rVV10": {"on_each_member's_sign": {"agree": 4, "disagree": 0}, "on_each_pair's_order": {"agree": 6, "disagree": 0}, "mean_difference": -0.0525, "mean_absolute_difference_as_percent_of_the_mean_size": 1.9, "mean_absolute_difference_in_changes_between_members_as_percent_of_their_mean_size": 6.2}, "rev-vdW-DF2 against r²SCAN+rVV10": {"on_each_member's_sign": {"agree": 4, "disagree": 0}, "on_each_pair's_order": {"agree": 6, "disagree": 0}, "mean_difference": -0.39, "mean_absolute_difference_as_percent_of_the_mean_size": 12.9, "mean_absolute_difference_in_changes_between_members_as_percent_of_their_mean_size": 10.5}}}]}